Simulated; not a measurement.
{"reaction": "TaI5 + SiH3N(CH3)2 → Ta(N(CH3)2)I4 + SiH3I", "what": "Exchange of ligands in the gas: I on Ta changes places with N(CH3)2 on the Si of SiH3N(CH3)2.", "about": "One reaction of two uncharged molecules in the gas. The first is a precursor for atomic layer or chemical vapour deposition, a fragment of one or the product of its earlier exchanges, and the other a co-reactant, etchant, by-product or radical that it may meet. Such reactions run where doses overlap, and are only analogues of those on a surface. The reaction was listed by rule, so the same pair may react faster in another way, and its molecules may never have been made. Each is taken as a monomer, though some, such as BH3 and many of Al's, dimerise. Formulas show which atoms are joined, and no multiple bonds.", "method": {"program": "PySCF 2.15.1, in Gaussian basis sets with density fitting. Elements beyond Kr have scalar-relativistic core potentials, and lighter ones no relativity.", "search": "The learned potential OrbMol-v2 searched each molecule's shapes, conformers and spins. It sought the path from random guesses with the bonds half made, and by drawing the free molecules together, and followed each saddle down on both sides. Isomers of one complex are taken to interconvert freely.", "structures": "The lowest few forms of each molecule and the lowest path's saddles were relaxed in ωB97X-D3(BJ), in def2-TZVP with def2-SVP on C and H. So were that path's intermediates, and the reactants' complex and the deepest one where the potential binds them by over 34 kJ/mol, in one whole spin. That functional also gave the harmonic vibrations (by finite differences), the dipoles, the Mayer bond orders and the Hirshfeld charges, whose free atoms are spherical, spin-restricted Hartree–Fock ones.", "energies": "Single points on those structures in def2-TZVPD, with no counterpoise correction. ωB97M-V is the main method, and each molecule has the spin that is lowest in it. Open shells are unrestricted, and so is a singlet saddle, pair's complex or molecule with a partly filled d shell, where ωB97X-D3(BJ) finds that lower. Those states were tested for stability only in that functional, from which the others start. The d⁰ molecules of Cr, Ru and Os were tested too, unless a doubt says otherwise, but are taken as open shells only where all four functionals prefer that by 8 kJ/mol or more, since exact exchange favours it. Other singlet molecules are restricted and untested. r²SCAN has no exact exchange, and usually puts barriers too low. Spin–orbit coupling is left out, but for the levels of free O, OH and halogen atoms, which are from separate first-order PBE0 runs in our DFT code.", "thermal_terms": "Ideal gases at 1 bar, of rigid rotors with unscaled harmonic vibrations, each in one conformer. The entropy of modes under about 100 cm⁻¹ is damped by Grimme's formula. All the methods share these terms.", "rates": "Transition-state theory from the free reactants over each saddle, with Eckart's tunnelling. That is in series with their meeting, as hard spheres 5 Å across, and with the products' parting, by detailed balance with such a meeting (or for a single product, with its falling apart at kT/h). They're forward rates, in the limit of high pressure, with any complex in a steady state. An error of 10 kJ/mol changes one eightfold at 300 °C. The shared entropies' error can be tenfold too, and isn't in the spread."}, "known_errors": ["Against measurements on small molecules, ωB97M-V missed three of our five marks. Its reaction enthalpies are off by 7 kJ/mol on average (8%) in 27 cases with no transition metal, which passed, and by 20 (24%) in 14 with one, which missed. Its 16 rates of abstraction are off threefold on average, which passed. Its 12 other rates are off twentyfold, and their changes between like cases by 106%, which missed. The worst are its only two of transition metals: Ti(NMe2)4 with NH3 is ten million times too slow, for no known reason, and Fe(CO)4 with H2, which changes spin, 20,000 times too fast. Its 20 activation energies are off by 7 kJ/mol (42%), which missed. In that order CCSD(T), which lacks that Ti case, is off by 6%, 16%, elevenfold, eightfold and 21%. Four more cases have no calculated rate. Nearly all the rates are of silanes and germanes, and none is of Mo, W, Ru, Rh or Ir, nor of an exchange between centres, a silylation, an addition to an oxo or a transfer of O.", "In 47 random cases with a rate, most of them small, a separate search from other random starts gave one over ten times higher in 1 (2%), by 300,000 times, and over ten times lower in 2.", "DFT refines only the potential's lowest saddle for a stage, unless that fails. "], "molecules": {"TaI5": {"spin": "singlet", "reacting_bonds": ["Ta–I 2.61 Å, order 1.26"], "charges_e": ["Ta +0.34"], "dipole_D": 0.01, "symmetry_number": 6}, "SiH3N(CH3)2": {"spin": "singlet", "reacting_bonds": ["Si–N 1.72 Å, order 1.11"], "charges_e": ["Si +0.34"], "dipole_D": 1.06, "symmetry_number": 1}, "Ta(N(CH3)2)I4": {"spin": "singlet", "reacting_bonds": ["Ta–N 1.90 Å, order 1.38"], "charges_e": ["Ta +0.45"], "dipole_D": 4.32, "symmetry_number": 2}, "SiH3I": {"spin": "singlet", "reacting_bonds": ["Si–I 2.42 Å, order 1.14"], "charges_e": ["Si +0.28"], "dipole_D": 1.18, "symmetry_number": 3}}, "reaction_enthalpy_at_298_K_kJ_mol": {"ωB97M-V": -48.9, "PW6B95-D3(BJ)": -34.5, "PBE0-D3(BJ)": -41.5, "r²SCAN-D4": -41.6, "range": "14.4 kJ/mol, 35% of their mean size", "signs": "agree"}, "of_which_zero_point_kJ_mol": -0.6, "reaction_entropy_at_298_K_J_mol_K": 2.3, "ωB97M-V_reaction_free_energy_at_1_bar_kJ_mol": {"100 °C": -49.6, "200 °C": -49.9, "300 °C": -50.1, "400 °C": -50.4}, "paths": [{"whole_spin": "singlet", "tries": 128, "path": "The lowest found. A lower one may exist.", "stages": [{"saddle_between": "the reactants' complex and the products' complex, by descents on the potential, whose saddle is like this one", "imaginary_mode_cm-1": "119i", "enthalpy_over_the_free_reactants_at_298_K_kJ_mol": {"ωB97M-V": 30.2, "PW6B95-D3(BJ)": 20.8, "PBE0-D3(BJ)": 29.6, "r²SCAN-D4": 49.2, "range": "28.4 kJ/mol, 88% of their mean size", "signs": "agree"}, "of_which_zero_point_kJ_mol": 8.8, "entropy_at_298_K_J_mol_K": -211.8, "parting": ["Ta–I 2.84 Å, order 0.68", "Si–N 2.16 Å, order 0.46"], "forming": ["Ta–N 2.18 Å, order 0.66", "Si–I 2.57 Å, order 0.80"], "charge_on_the_first_reactants_atoms_e": 0.09, "structure_Å": "Ta 0.00 0.00 0.00; I -2.27 -0.77 -1.06; I -0.53 0.52 2.57; I -0.51 2.55 -0.50; I 2.65 0.71 0.73; I 0.51 -2.50 0.79; C 0.51 0.17 -3.05; H -0.16 -0.66 -3.33; H -0.09 1.08 -2.95; H 1.25 0.32 -3.86; N 1.23 -0.13 -1.79; C 1.93 -1.42 -2.01; H 1.21 -2.25 -2.08; H 2.50 -1.37 -2.95; H 2.62 -1.63 -1.19; Si 2.83 1.32 -1.76; H 4.00 2.19 -1.40; H 3.48 0.42 -2.75; H 1.86 2.30 -2.28"}], "lowest_complexes_found": [{"what": "the reactants' complex", "enthalpy_over_the_free_reactants_at_298_K_kJ_mol": {"ωB97M-V": -57.3, "PW6B95-D3(BJ)": -59.6, "PBE0-D3(BJ)": -51.4, "r²SCAN-D4": -33.7, "range": "25.9 kJ/mol, 51% of their mean size", "signs": "agree"}, "entropy_at_298_K_J_mol_K": -202.4, "parting": ["Ta–I 2.68 Å, order 1.17", "Si–N 1.81 Å, order 0.86"], "forming": ["Ta–N 2.49 Å, order 0.33", "Si–I 3.40 Å, order 0.07"], "charge_on_the_first_reactants_atoms_e": -0.1}]}], "rates": {"°C": [100, 200, 300, 400], "log10_rate_constant_cm3_per_molecule_and_s": {"ωB97M-V": [-21.7, -20.6, -19.9, -19.4], "PW6B95-D3(BJ)": [-20.4, -19.6, -19.0, -18.6], "PBE0-D3(BJ)": [-21.6, -20.6, -19.9, -19.3], "r²SCAN-D4": [-24.4, -22.7, -21.6, -20.8], "range": [4.0, 3.1, 2.6, 2.2]}, "ωB97M-V_log10_chance_per_collision": [-12.1, -11.1, -10.4, -9.9], "ωB97M-V_limited_at_300_°C_by": "a saddle", "ωB97M-V_tunnelling_factor_at_the_highest_saddle": [1.0, 1.0, 1.0, 1.0]}, "run_times": ["search over shapes, conformers and spins, with the learned potential OrbMol-v2, 4 runs (5 to 14 atoms): 15 to 56 s each on 4 vCPUs (AMD EPYC).", "ωB97X-D3(BJ) relaxations and vibrations, and single points in four functionals, in PySCF (6 atoms): 1,069 s on 8 vCPUs (AMD EPYC).", "ωB97X-D3(BJ) relaxations and vibrations, and single points in four functionals, in PySCF, 2 runs (5 to 13 atoms): 50 to 245 s each on 4 vCPUs (AMD EPYC).", "ωB97X-D3(BJ) relaxations and vibrations, and single points in four functionals, in PySCF (14 atoms): 1,432 s on 16 vCPUs (AMD EPYC).", "search for a reaction's path, with the learned potential OrbMol-v2, 2 runs (19 atoms): 412 to 550 s each on 16 vCPUs (AMD EPYC, Intel Xeon).", "ωB97X-D3(BJ) saddle search and vibrations, and single points in four functionals, in PySCF (19 atoms): 4,628 s on 16 vCPUs (AMD EPYC).", "ωB97X-D3(BJ) relaxation of a complex, its vibrations, and single points in four functionals, in PySCF (19 atoms): 3,460 s on 16 vCPUs (AMD EPYC)."]}